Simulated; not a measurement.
{"material": "amorphous Al₄₁Si₃₃Mg₂₆ oxide", "family": "silicate, aluminate and oxynitride glasses", "design": {"Al": 41, "Mg": 26, "Sr": 0, "La": 0, "Y": 0, "Sc": 0, "Ta": 0, "Ti": 0, "nitrogen": 0}, "nominal_atomic_percent": {"Al": 16.17, "Si": 13.02, "Mg": 10.26, "O": 60.55}, "method": "One small cell of this glass, which a learned potential quenched from the melt. r²SCAN in the DFT code relaxed the atoms without spin, in a cell whose volume the potential had set, and HSE06 was run on the result. A gap lies between a cell's highest filled and lowest empty levels at Γ, so tail and defect states count. The formation energy is from the elements' crystals and O₂ and N₂ molecules, with no correction. The quench is many orders of magnitude faster than any real melt's, and the glass has no hydrogen or pores, so a deposited film may be denser or lighter. This composition may crystallise or unmix when it is really melted.", "check_against_measurements": "None of these values has been checked against measurements.", "atoms_in_the_cell": {"Al": 12, "Mg": 8, "O": 46, "Si": 10}, "shows_crystalline_order": false, "formation_energy_ev_per_atom": -3.015, "r2scan_gap_ev": 3.7, "hse06_gap_ev": 4.761, "relaxation": {"converged": true, "steps": 5, "energy_change_ev": -0.073, "largest_force_left_ev_per_angstrom": 0.051}, "structure_from_the_learned_potential": {"cubic_cell_side_angstrom": 9.865, "positions_angstrom": {"Al": [[1.54, 1.874, 6.464], [5.121, 0.802, 2.729], [3.336, 5.095, 4.211], [6.305, 0.548, 8.348], [5.491, 2.57, 0.178], [0.08, 2.001, 0.9], [9.411, 1.339, 3.654], [2.141, 9.784, 1.89], [3.619, 9.191, 6.892], [7.486, 5.836, 7.336], [8.357, 8.048, 2.906], [2.661, 2.065, 3.944]], "Mg": [[4.558, 6.166, 7.335], [3.902, 7.992, 3.63], [7.756, 8.842, 5.547], [9.081, 5.538, 0.646], [8.674, 2.943, 8.352], [3.006, 7.244, 9.611], [1.938, 4.169, 0.021], [7.267, 3.431, 2.448]], "O": [[7.761, 9.792, 7.446], [5.162, 0.428, 6.938], [0.218, 8.643, 8.016], [6.127, 6.1, 6.118], [9.758, 3.698, 0.051], [6.993, 4.532, 4.249], [9.636, 6.913, 2.389], [5.896, 2.073, 1.828], [1.97, 5.998, 3.676], [7.487, 8.058, 1.411], [7.197, 5.029, 1.16], [8.717, 9.488, 3.901], [8.903, 2.466, 2.296], [3.218, 3.587, 3.437], [1.866, 2.124, 0.08], [1.035, 6.283, 6.927], [7.204, 7.297, 4.073], [3.488, 8.829, 5.248], [8.255, 2.282, 4.79], [3.809, 7.854, 7.955], [2.866, 5.299, 8.504], [8.012, 4.179, 6.784], [8.446, 7.2, 6.484], [5.921, 2.83, 6.0], [3.334, 0.9, 2.776], [0.704, 0.792, 2.18], [8.885, 6.205, 8.646], [5.143, 6.863, 0.732], [2.477, 0.677, 7.63], [9.831, 1.444, 7.213], [2.255, 8.131, 2.429], [1.5, 3.568, 7.004], [6.798, 2.183, 8.896], [1.702, 6.036, 0.925], [4.802, 6.115, 3.822], [1.083, 1.706, 4.691], [6.198, 5.723, 8.556], [5.15, 8.971, 2.227], [5.918, 9.218, 9.529], [3.453, 1.887, 5.56], [4.865, 4.195, 0.339], [5.656, 0.809, 4.379], [3.31, 5.24, 5.98], [9.206, 0.866, 9.571], [2.607, 9.471, 0.213], [4.31, 1.542, 9.3]], "Si": [[5.038, 1.501, 5.681], [2.105, 5.052, 7.072], [9.681, 7.131, 7.55], [1.395, 6.725, 2.385], [5.981, 8.316, 0.965], [6.286, 6.038, 4.512], [7.369, 3.392, 5.48], [2.811, 0.995, 9.232], [9.257, 0.211, 8.1], [5.888, 5.432, 0.271]]}}, "structure_relaxed_by_dft": {"cubic_cell_side_angstrom": 9.865, "positions_angstrom": {"Al": [[1.564, 1.863, 6.446], [5.103, 0.846, 2.7], [3.335, 5.092, 4.21], [6.313, 0.561, 8.334], [5.488, 2.587, 0.158], [0.06, 1.988, 0.901], [9.403, 1.344, 3.652], [2.132, 9.781, 1.875], [3.626, 9.157, 6.889], [7.49, 5.835, 7.351], [8.362, 8.05, 2.903], [2.667, 2.073, 3.943]], "Mg": [[4.555, 6.128, 7.367], [3.92, 8.01, 3.625], [7.783, 8.827, 5.559], [9.104, 5.529, 0.651], [8.705, 2.915, 8.345], [3.0, 7.279, 9.628], [1.911, 4.161, 9.856], [7.268, 3.431, 2.471]], "O": [[7.767, 9.782, 7.431], [5.157, 0.432, 6.933], [0.209, 8.619, 8.041], [6.123, 6.13, 6.139], [9.758, 3.691, 0.05], [6.976, 4.536, 4.272], [9.645, 6.914, 2.393], [5.915, 2.09, 1.801], [1.974, 5.986, 3.651], [7.506, 8.086, 1.401], [7.216, 5.04, 1.177], [8.707, 9.487, 3.911], [8.924, 2.492, 2.315], [3.251, 3.582, 3.435], [1.853, 2.107, 0.082], [1.058, 6.279, 6.951], [7.198, 7.302, 4.069], [3.506, 8.793, 5.254], [8.22, 2.28, 4.796], [3.795, 7.826, 7.958], [2.882, 5.264, 8.495], [8.006, 4.172, 6.799], [8.462, 7.183, 6.488], [5.899, 2.849, 6.037], [3.311, 0.91, 2.762], [0.66, 0.74, 2.148], [8.887, 6.192, 8.652], [5.157, 6.882, 0.746], [2.491, 0.64, 7.629], [9.857, 1.392, 7.178], [2.277, 8.124, 2.41], [1.492, 3.556, 7.002], [6.791, 2.198, 8.871], [1.673, 6.047, 0.903], [4.8, 6.126, 3.844], [1.087, 1.708, 4.663], [6.21, 5.724, 8.581], [5.16, 9.001, 2.222], [5.942, 9.223, 9.515], [3.423, 1.907, 5.58], [4.871, 4.217, 0.364], [5.604, 0.892, 4.355], [3.308, 5.235, 5.977], [9.16, 0.904, 9.536], [2.602, 9.457, 0.198], [4.305, 1.534, 9.312]], "Si": [[5.009, 1.528, 5.696], [2.117, 5.031, 7.07], [9.684, 7.108, 7.56], [1.401, 6.73, 2.375], [5.993, 8.341, 0.965], [6.282, 6.05, 4.531], [7.353, 3.392, 5.501], [2.802, 0.992, 9.229], [9.261, 0.196, 8.098], [5.905, 5.446, 0.298]]}}, "run_times": ["a learned potential's quench at 7 K/ps in LAMMPS, 4 melts to a run, 4 runs (398 to 403 atoms): 3,753 to 3,790 s each on 4 vCPUs (AMD EPYC).", "a learned potential's quench of 6 small cells in LAMMPS (76 atoms): 193 s on 4 vCPUs (AMD EPYC).", "r²SCAN relaxation, 6 runs (76 to 81 atoms): 13 to 45 s each on 16 vCPUs (AMD EPYC, Intel Xeon).", "r²SCAN single point, 6 runs (76 to 81 atoms): 7 to 9 s each on 16 vCPUs (AMD EPYC, Intel Xeon).", "HSE06 single point, 6 runs (76 to 81 atoms): 14 to 34 s each on 16 vCPUs (AMD EPYC, Intel Xeon)."]}